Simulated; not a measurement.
{"material": "P-4m2 AlGaAs₂(112) [zincblende (110)] on Fm-3m ScN(100)", "family": "junctions of semiconductors and insulators", "design": {"substrate": "ScN", "film": "AlGaAs2", "fit": 1}, "method": "One abrupt interface between two stoichiometric slabs in vacuum, at 0 K, with the film strained to the substrate. Indices are on the axes of each space group's standard setting. Each crystal was relaxed beforehand in r²SCAN+rVV10 in VASP. The learned potential PET-MAD ranked its faces and endings, and with D3 chose the arrangement, and but for magnetic metals and some other magnets set the film's thinning and inner displacements and each slab's far face, which DFT holds as they are. r²SCAN+rVV10 in our DFT code (PAW, 480 eV, dipole correction) relaxed up to 6 Å on each side of the interface, and the same atoms of each slab alone, for up to three pairs of endings. The values are those of the pair with the highest work of separation less the cost of its two cuts, which is the potential's less what the bare slabs gain in DFT. Band edges are those of the unstrained bulk crystals in HSE06, plus any spin–orbit shift from r²SCAN in VASP, lined up by the atoms' potentials in each slab's middle, and followed to the interface along any field there.", "check_against_measurements": {"summary": "The valence offsets were compared with published measurements on 103 pairs, whatever face was measured, and the conduction offsets on 40, many of them derived from measured gaps. They were 0.91 and 0.93 eV off (root mean square). Half of the valence offsets were within 0.38 eV, but 19 missed by over 1 eV, and the worst by 3.9 eV. Sorted afterwards, those with a face that is said to be made neutral by a partly filled plane, or with a warning of a field, did no better than predicting no change, and those with a gap of over 6 eV were about 1.2 eV off. The work and the dipole are unchecked. About a fifth of the library was added after this comparison: most of its magnets, ordered alloys and semimetals, every crystal of over 24 atoms, and those with Pr, Nd or a noble gas.", "properties": {"valence offset": {"bar": "missed, with a mean error in a change of 0.92 eV, against a bar of 0.35 and 1.76 for predicting no change", "least_change_taken_as_resolved": "0.95 eV"}, "conduction offset": {"bar": "missed, with a mean error in a change of 0.70 eV, against a bar of 0.35 and 1.42 for predicting no change", "least_change_taken_as_resolved": "0.95 eV"}}}, "known_limit": "Our DFT code often warns that a k-mesh, which is shifted off Γ, lacks the crystal's symmetry. For 107 bulk crystals with that warning, the HSE06 gaps were within 0.1 eV of VASP's. Its effect on the slabs is untested.", "warnings": ["AlGaAs₂ is a small ordered cell, which stands for a crystal whose mixed atoms are usually disordered. Its gap and band edges may differ from a random one's by a few tenths of an eV.", "Nothing tests how far the two crystals would react in time, or whether this interface could be grown. Other faces, endings or oxygen contents can give very different values."], "substrate": {"formula": "ScN", "space_group": "Fm-3m", "lattice_lengths_A": [4.503, 4.503, 4.503], "face": "(100)", "cells_in_the_ending": 1, "outer_planes_before_relaxing": "ScN, ScN at 2.3 Å", "on_the_relaxed_bare_face": "each element's outermost atom lies at a depth of 0.0 Å for N and 0.0 Å for Sc", "hse06_gap_eV": 0.92, "r2scan_rvv10_gap_without_spin_orbit_coupling_eV": 0.32, "spin_orbit_coupling_included": false, "bare_ionisation_energy_eV": 4.22, "bare_electron_affinity_eV": 3.3}, "film": {"formula": "AlGaAs2", "space_group": "P-4m2", "lattice_lengths_A": [3.996, 3.996, 5.672], "face": "(112)", "cells_in_the_ending": 1, "outer_planes_before_relaxing": "AlGaAs₂, AlGaAs₂ at 2.0 Å", "on_the_relaxed_bare_face": "each element's outermost atom lies at a depth of 0.0 Å for As, 0.7 Å for Al and 0.7 Å for Ga", "note": "The lattice lengths are the unstrained crystal's, and the bare levels the strained film's.", "hse06_gap_eV": 1.75, "r2scan_rvv10_gap_without_spin_orbit_coupling_eV": 1.46, "spin_orbit_coupling_included": true, "bare_ionisation_energy_eV": 5.48, "bare_electron_affinity_eV": 3.73}, "fit": "2 cells of AlGaAs₂(112) on 9 of ScN(100), with [02-1] along [011], in 91.3 Å² and 268 atoms; the film is strained by +3.5% and −2.5% in the plane and −0.4% along its normal", "values": {"valence_offset_eV": 0.53, "conduction_offset_eV": 1.36, "work_of_separation_J_per_m2": 0.58, "shortest_distance_across_A": 1.96, "interface_dipole_eV": 1.79, "alignment": "staggered (type II), with the lower conduction edge in ScN and the higher valence edge in AlGaAs₂"}, "standard_errors": {}, "definitions": {"valence_offset_eV": "The film's valence edge less the substrate's.", "conduction_offset_eV": "The film's conduction edge less the substrate's.", "work_of_separation_J_per_m2": "The energy to part the interface into two relaxed slabs, with the film still strained.", "shortest_distance_across_A": "The shortest distance between an atom of the substrate and one of the film.", "interface_dipole_eV": "How far joining raises the film's levels against the substrate's, from where a common vacuum level puts them."}, "search": ["the learned potential PET-MAD, with D3's dispersion, relaxed 32 placings, and has a work of separation of 0.76 J/m² for this one", "ScN ends, before relaxing and in one cell of its face, in ScN, ScN at 2.3 Å", "AlGaAs₂ ends, before relaxing and in one cell of its face, in AlGaAs₂, AlGaAs₂ at 2.0 Å", "AlGaAs₂'s indices are on its ordered cell's axes, and its (112) is the (110) face of its parent zincblende"], "other_endings": [], "bonding": "shortest distance across 1.96 Å (Al–N, the film's atom first); contacts within 1.17 times their covalent radii and 0.7 Å of both atoms' shortest: Al–N 2.2 per nm² at 1.96–1.98 Å, Ga–N 1.1 per nm² at 2.14 Å, As–Sc 5.5 per nm² at 2.75–3.16 Å", "structure": {"cell_A": [[-9.553, 0.0, 0.0], [-3.184, -9.553, 0.0], [0.0, 0.0, 56.0]], "symbols": "Sc N Sc N Sc N Sc N Sc N Sc N Sc N Sc N Sc N Sc N Sc N Sc N Sc N Sc N Sc N Sc N Sc N Sc N Sc N Sc N Sc N Sc N Sc N Sc N Sc N Sc N Sc N Sc N Sc N Sc N Sc N Sc N Sc N Sc N Sc N Sc N Sc N Sc N Sc N Sc N Sc N Sc N Sc N Sc N Sc N Sc N Sc N Sc N Sc N Sc N Sc N Sc N Sc N Sc N Sc N Sc N Sc N Sc N Sc N Sc N Sc N Sc N Sc N Sc N Sc N Sc N Sc N Sc N Sc N Sc N Sc N Sc N Sc N Sc N Sc N Sc N Sc N Sc N Sc N Sc N Sc N Sc N Sc N Sc N Sc N Sc N Sc N Sc N Sc N Sc N As Ga Al As As Ga Al As As Ga Al As As Ga Al As As Ga Al As As Ga Al As As Ga Al As As Ga Al As As Ga Al As As Ga Al As As Ga Al As As Ga Al As As Ga Al As As Ga Al As As Ga Al As As Ga Al As As Ga Al As As Ga Al As As Ga Al As As Ga Al As As Ga Al As As Ga Al As", "substrate_atoms": 180, "positions_from_the_learned_potential_A": [[-7.96, -4.78, 6.66], [-9.55, -6.37, 6.64], [-9.55, -6.37, 8.84], [-7.96, -4.78, 8.82], [-7.96, -4.78, 11.06], [-9.55, -6.37, 11.06], [-9.55, -6.37, 13.31], [-7.96, -4.78, 13.31], [-7.96, -4.78, 15.56], [-9.55, -6.37, 15.56], [-9.55, -6.37, 17.81], [-7.96, -4.78, 17.81], [-7.96, -4.78, 20.06], [-9.55, -6.37, 20.06], [-9.56, -6.36, 22.28], [-7.97, -4.78, 22.26], [-7.95, -4.78, 24.49], [-9.58, -6.4, 24.52], [-9.51, -6.33, 26.73], [-7.99, -4.84, 26.59], [-7.96, -1.59, 6.66], [-9.55, -3.19, 6.64], [-9.55, -3.18, 8.84], [-7.96, -1.59, 8.82], [-7.96, -1.59, 11.06], [-9.55, -3.18, 11.06], [-9.55, -3.18, 13.31], [-7.96, -1.59, 13.31], [-7.96, -1.59, 15.56], [-9.55, -3.18, 15.56], [-9.55, -3.18, 17.81], [-7.96, -1.59, 17.81], [-7.96, -1.59, 20.06], [-9.55, -3.18, 20.06], [-9.55, -3.19, 22.28], [-7.96, -1.59, 22.28], [-7.98, -1.59, 24.5], [-9.56, -3.16, 24.54], [-9.51, -3.25, 26.73], [-7.95, -1.58, 26.65], [-4.78, -4.78, 6.66], [-6.37, -6.37, 6.64], [-6.37, -6.37, 8.84], [-4.78, -4.78, 8.82], [-4.78, -4.78, 11.06], [-6.37, -6.37, 11.06], [-6.37, -6.37, 13.31], [-4.78, -4.78, 13.31], [-4.78, -4.78, 15.56], [-6.37, -6.37, 15.56], [-6.37, -6.37, 17.81], [-4.78, -4.78, 17.81], [-4.78, -4.78, 20.06], [-6.37, -6.37, 20.06], [-6.37, -6.38, 22.27], [-4.77, -4.78, 22.31], [-4.78, -4.77, 24.43], [-6.35, -6.33, 24.52], [-6.41, -6.4, 26.69], [-4.69, -4.7, 27.22], [-4.78, -1.59, 6.66], [-6.37, -3.19, 6.64], [-6.37, -3.18, 8.84], [-4.78, -1.59, 8.82], [-4.78, -1.59, 11.06], [-6.37, -3.18, 11.06], [-6.37, -3.18, 13.31], [-4.78, -1.59, 13.31], [-4.78, -1.59, 15.56], [-6.37, -3.18, 15.56], [-6.37, -3.18, 17.81], [-4.78, -1.59, 17.81], [-4.78, -1.59, 20.06], [-6.37, -3.18, 20.06], [-6.38, -3.17, 22.27], [-4.78, -1.59, 22.25], [-4.76, -1.6, 24.47], [-6.36, -3.22, 24.5], [-6.43, -3.13, 26.69], [-4.84, -1.63, 26.53], [-7.96, -7.96, 6.66], [-6.37, -0.0, 6.64], [-9.55, -9.55, 8.84], [-7.96, -7.96, 8.82], [-7.96, -7.96, 11.06], [-6.37, 0.0, 11.06], [-9.55, -9.55, 13.31], [-7.96, -7.96, 13.31], [-7.96, -7.96, 15.56], [-9.55, -9.55, 15.56], [-6.37, 0.0, 17.81], [-7.96, -7.96, 17.81], [-7.96, -7.96, 20.06], [-6.37, 0.0, 20.06], [-6.37, -0.0, 22.27], [-7.95, -7.96, 22.28], [-7.97, -7.96, 24.5], [-9.57, -9.52, 24.52], [-6.32, -0.08, 26.67], [-7.93, -7.95, 26.69], [-11.15, -4.78, 6.66], [-3.18, -6.37, 6.64], [-3.18, -6.37, 8.84], [-1.59, -4.78, 8.82], [-1.59, -4.78, 11.06], [-3.18, -6.37, 11.06], [-3.18, -6.37, 13.31], [-1.59, -4.78, 13.31], [-1.59, -4.78, 15.56], [-3.18, -6.37, 15.56], [-3.18, -6.37, 17.81], [-11.15, -4.78, 17.81], [-1.59, -4.78, 20.06], [-3.18, -6.37, 20.06], [-3.18, -6.38, 22.27], [-1.6, -4.78, 22.27], [-1.6, -4.78, 24.52], [-3.19, -6.36, 24.59], [-3.21, -6.35, 26.8], [-1.64, -4.73, 26.61], [-1.59, -1.59, 6.66], [-3.18, -3.19, 6.64], [-3.18, -3.18, 8.84], [-1.59, -1.59, 8.82], [-1.59, -1.59, 11.06], [-3.18, -3.18, 11.06], [-3.18, -3.18, 13.31], [-1.59, -1.59, 13.31], [-1.59, -1.59, 15.56], [-3.18, -3.18, 15.56], [-3.18, -3.18, 17.81], [-1.59, -1.59, 17.81], [-1.59, -1.59, 20.06], [-3.18, -3.18, 20.06], [-3.17, -3.18, 22.26], [-1.59, -1.59, 22.31], [-1.58, -1.58, 24.47], [-3.18, -3.18, 24.53], [-3.14, -3.15, 26.71], [-1.52, -1.6, 27.0], [-4.78, -7.96, 6.66], [-3.18, -0.0, 6.64], [-6.37, -9.55, 8.84], [-4.78, -7.96, 8.82], [-4.78, -7.96, 11.06], [-3.18, 0.0, 11.06], [-6.37, -9.55, 13.31], [-4.78, -7.96, 13.31], [-4.78, -7.96, 15.56], [-6.37, -9.55, 15.56], [-3.18, 0.0, 17.81], [-4.78, -7.96, 17.81], [-4.78, -7.96, 20.06], [-3.18, 0.0, 20.06], [-6.37, -9.55, 22.28], [-4.77, -7.96, 22.27], [-4.77, -7.96, 24.51], [-3.17, -0.02, 24.53], [-6.43, -9.49, 26.76], [-4.85, -7.9, 26.58], [-11.15, -7.96, 6.66], [-9.55, -0.0, 6.64], [-12.73, -9.55, 8.84], [-11.15, -7.96, 8.82], [-11.15, -7.96, 11.06], [0.0, 0.0, 11.06], [-3.18, -9.55, 13.31], [-11.15, -7.96, 13.31], [-11.15, -7.96, 15.56], [-3.18, -9.55, 15.56], [-12.74, -9.55, 17.81], [-11.15, -7.96, 17.81], [-11.15, -7.96, 20.06], [-12.74, -9.55, 20.06], [-3.18, -9.55, 22.27], [-11.16, -7.96, 22.31], [-11.14, -7.96, 24.5], [-0.0, -0.0, 24.55], [-9.55, -0.02, 26.75], [-11.1, -8.05, 27.01], [-4.01, -1.21, 49.36], [-11.25, -8.14, 48.67], [-1.71, -0.99, 48.68], [-7.17, -3.62, 49.35], [-10.24, -2.54, 47.13], [-4.63, -0.14, 47.22], [-7.82, -2.53, 47.24], [-7.06, -0.16, 47.12], [-7.06, -3.7, 45.17], [-1.45, -1.29, 45.14], [-11.0, -8.48, 45.14], [-3.88, -1.33, 45.17], [-7.04, -0.13, 43.16], [-7.81, -2.5, 43.16], [-4.62, -0.12, 43.17], [-10.24, -2.54, 43.16], [-3.86, -1.33, 41.17], [-11.0, -8.47, 41.16], [-1.44, -1.32, 41.17], [-7.06, -3.74, 41.17], [-10.23, -2.53, 39.17], [-4.64, -0.12, 39.17], [-7.81, -2.52, 39.18], [-7.06, -0.16, 39.18], [-7.06, -3.73, 37.18], [-1.46, -1.32, 37.18], [-11.0, -8.5, 37.18], [-3.88, -1.36, 37.18], [-7.06, -0.15, 35.19], [-7.83, -2.52, 35.18], [-4.64, -0.14, 35.19], [-10.26, -2.55, 35.19], [-3.88, -1.4, 33.25], [-10.97, -8.52, 33.1], [-1.46, -1.34, 33.17], [-7.1, -3.72, 33.19], [-10.26, -2.48, 31.11], [-4.67, -0.29, 31.23], [-7.82, -2.4, 31.24], [-7.07, -0.07, 30.98], [-7.18, -3.7, 29.33], [-7.97, -5.89, 29.91], [-11.12, -8.16, 28.96], [-4.05, -1.42, 29.19], [-10.38, -5.99, 49.36], [-4.89, -3.37, 48.67], [-8.08, -5.76, 48.68], [-3.99, -8.39, 49.35], [-7.06, -7.32, 47.13], [-11.0, -4.91, 47.22], [-4.64, -7.31, 47.24], [-3.88, -4.94, 47.12], [-3.87, -8.47, 45.17], [-7.82, -6.07, 45.14], [-4.63, -3.7, 45.14], [-10.25, -6.11, 45.17], [-3.85, -4.91, 43.16], [-4.62, -7.27, 43.16], [-10.99, -4.9, 43.17], [-7.05, -7.31, 43.16], [-10.23, -6.1, 41.17], [-4.63, -3.7, 41.16], [-7.81, -6.1, 41.17], [-3.87, -8.51, 41.17], [-7.05, -7.3, 39.17], [-11.0, -4.89, 39.17], [-4.63, -7.3, 39.18], [-3.88, -4.93, 39.18], [-3.87, -8.5, 37.18], [-7.83, -6.09, 37.18], [-4.64, -3.72, 37.18], [-10.25, -6.13, 37.18], [-3.88, -4.92, 35.19], [-4.65, -7.29, 35.18], [-11.01, -4.92, 35.19], [-7.08, -7.33, 35.19], [-10.25, -6.12, 33.22], [-4.68, -3.75, 33.16], [-7.83, -6.1, 33.23], [-3.85, -8.55, 33.26], [-6.98, -7.48, 31.36], [-11.04, -4.8, 31.32], [-4.56, -7.36, 31.3], [-3.9, -4.98, 31.15], [-3.93, -8.52, 29.32], [-1.64, -1.31, 29.07], [-4.79, -4.02, 29.04], [-10.25, -5.94, 29.36]], "relaxed_positions_A": [[-7.96, -4.78, 6.66], [-9.55, -6.37, 6.64], [-9.55, -6.37, 8.84], [-7.96, -4.78, 8.82], [-7.96, -4.78, 11.06], [-9.55, -6.37, 11.06], [-9.55, -6.37, 13.31], [-7.96, -4.78, 13.31], [-7.96, -4.78, 15.56], [-9.55, -6.37, 15.56], [-9.55, -6.37, 17.81], [-7.96, -4.78, 17.81], [-7.96, -4.78, 20.06], [-9.55, -6.37, 20.06], [-9.55, -6.36, 22.3], [-7.98, -4.78, 22.28], [-7.95, -4.78, 24.53], [-9.58, -6.41, 24.54], [-9.5, -6.36, 26.78], [-8.0, -4.85, 26.63], [-7.96, -1.59, 6.66], [-9.55, -3.19, 6.64], [-9.55, -3.18, 8.84], [-7.96, -1.59, 8.82], [-7.96, -1.59, 11.06], [-9.55, -3.18, 11.06], [-9.55, -3.18, 13.31], [-7.96, -1.59, 13.31], [-7.96, -1.59, 15.56], [-9.55, -3.18, 15.56], [-9.55, -3.18, 17.81], [-7.96, -1.59, 17.81], [-7.96, -1.59, 20.06], [-9.55, -3.18, 20.06], [-9.55, -3.2, 22.3], [-7.96, -1.59, 22.3], [-7.98, -1.6, 24.54], [-9.56, -3.17, 24.56], [-9.51, -3.26, 26.8], [-7.96, -1.58, 26.68], [-4.78, -4.78, 6.66], [-6.37, -6.37, 6.64], [-6.37, -6.37, 8.84], [-4.78, -4.78, 8.82], [-4.78, -4.78, 11.06], [-6.37, -6.37, 11.06], [-6.37, -6.37, 13.31], [-4.78, -4.78, 13.31], [-4.78, -4.78, 15.56], [-6.37, -6.37, 15.56], [-6.37, -6.37, 17.81], [-4.78, -4.78, 17.81], [-4.78, -4.78, 20.06], [-6.37, -6.37, 20.06], [-6.37, -6.38, 22.29], [-4.76, -4.78, 22.33], [-4.78, -4.77, 24.46], [-6.35, -6.33, 24.54], [-6.4, -6.39, 26.73], [-4.7, -4.7, 27.26], [-4.78, -1.59, 6.66], [-6.37, -3.19, 6.64], [-6.37, -3.18, 8.84], [-4.78, -1.59, 8.82], [-4.78, -1.59, 11.06], [-6.37, -3.18, 11.06], [-6.37, -3.18, 13.31], [-4.78, -1.59, 13.31], [-4.78, -1.59, 15.56], [-6.37, -3.18, 15.56], [-6.37, -3.18, 17.81], [-4.78, -1.59, 17.81], [-4.78, -1.59, 20.06], [-6.37, -3.18, 20.06], [-6.38, -3.17, 22.29], [-4.79, -1.59, 22.27], [-4.75, -1.6, 24.52], [-6.37, -3.23, 24.52], [-6.42, -3.13, 26.73], [-4.88, -1.63, 26.56], [-7.96, -7.96, 6.66], [-6.37, -0.0, 6.64], [-9.55, -9.55, 8.84], [-7.96, -7.96, 8.82], [-7.96, -7.96, 11.06], [-6.37, 0.0, 11.06], [-9.55, -9.55, 13.31], [-7.96, -7.96, 13.31], [-7.96, -7.96, 15.56], [-9.55, -9.55, 15.56], [-6.37, 0.0, 17.81], [-7.96, -7.96, 17.81], [-7.96, -7.96, 20.06], [-6.37, 0.0, 20.06], [-6.37, -0.01, 22.3], [-7.95, -7.96, 22.31], [-7.97, -7.96, 24.53], [-9.57, -9.52, 24.54], [-6.32, -0.08, 26.72], [-7.93, -7.95, 26.72], [-11.15, -4.78, 6.66], [-3.18, -6.37, 6.64], [-3.18, -6.37, 8.84], [-1.59, -4.78, 8.82], [-1.59, -4.78, 11.06], [-3.18, -6.37, 11.06], [-3.18, -6.37, 13.31], [-1.59, -4.78, 13.31], [-1.59, -4.78, 15.56], [-3.18, -6.37, 15.56], [-3.18, -6.37, 17.81], [-11.15, -4.78, 17.81], [-1.59, -4.78, 20.06], [-3.18, -6.37, 20.06], [-3.18, -6.38, 22.3], [-1.6, -4.77, 22.28], [-1.59, -4.79, 24.57], [-3.19, -6.37, 24.62], [-3.22, -6.34, 26.87], [-1.66, -4.72, 26.65], [-1.59, -1.59, 6.66], [-3.18, -3.19, 6.64], [-3.18, -3.18, 8.84], [-1.59, -1.59, 8.82], [-1.59, -1.59, 11.06], [-3.18, -3.18, 11.06], [-3.18, -3.18, 13.31], [-1.59, -1.59, 13.31], [-1.59, -1.59, 15.56], [-3.18, -3.18, 15.56], [-3.18, -3.18, 17.81], [-1.59, -1.59, 17.81], [-1.59, -1.59, 20.06], [-3.18, -3.18, 20.06], [-3.17, -3.18, 22.29], [-1.59, -1.59, 22.33], [-1.58, -1.58, 24.53], [-3.19, -3.18, 24.56], [-3.14, -3.16, 26.75], [-1.52, -1.61, 27.01], [-4.78, -7.96, 6.66], [-3.18, -0.0, 6.64], [-6.37, -9.55, 8.84], [-4.78, -7.96, 8.82], [-4.78, -7.96, 11.06], [-3.18, 0.0, 11.06], [-6.37, -9.55, 13.31], [-4.78, -7.96, 13.31], [-4.78, -7.96, 15.56], [-6.37, -9.55, 15.56], [-3.18, 0.0, 17.81], [-4.78, -7.96, 17.81], [-4.78, -7.96, 20.06], [-3.18, 0.0, 20.06], [-6.37, -9.54, 22.3], [-4.78, -7.96, 22.28], [-4.76, -7.96, 24.57], [-3.17, -0.02, 24.56], [-6.41, -9.47, 26.81], [-4.88, -7.88, 26.62], [-11.15, -7.96, 6.66], [-9.55, -0.0, 6.64], [-12.73, -9.55, 8.84], [-11.15, -7.96, 8.82], [-11.15, -7.96, 11.06], [0.0, 0.0, 11.06], [-3.18, -9.55, 13.31], [-11.15, -7.96, 13.31], [-11.15, -7.96, 15.56], [-3.18, -9.55, 15.56], [-12.74, -9.55, 17.81], [-11.15, -7.96, 17.81], [-11.15, -7.96, 20.06], [-12.74, -9.55, 20.06], [-3.18, -9.55, 22.3], [-11.16, -7.96, 22.33], [-11.13, -7.96, 24.54], [-0.0, -0.0, 24.59], [-9.52, -0.04, 26.8], [-11.09, -8.05, 27.04], [-4.0, -1.22, 49.42], [-11.24, -8.15, 48.73], [-1.7, -0.99, 48.74], [-7.16, -3.62, 49.41], [-10.23, -2.55, 47.19], [-4.62, -0.14, 47.28], [-7.81, -2.54, 47.3], [-7.05, -0.17, 47.18], [-7.05, -3.7, 45.23], [-1.44, -1.3, 45.2], [-10.99, -8.48, 45.2], [-3.87, -1.34, 45.22], [-7.03, -0.14, 43.22], [-7.8, -2.5, 43.22], [-4.61, -0.13, 43.23], [-10.22, -2.54, 43.22], [-3.85, -1.33, 41.23], [-10.99, -8.48, 41.22], [-1.43, -1.33, 41.23], [-7.05, -3.74, 41.23], [-10.22, -2.53, 39.23], [-4.62, -0.12, 39.23], [-7.8, -2.53, 39.24], [-7.05, -0.16, 39.24], [-7.04, -3.73, 37.24], [-1.45, -1.32, 37.24], [-10.99, -8.5, 37.24], [-3.87, -1.36, 37.24], [-7.05, -0.15, 35.24], [-7.82, -2.52, 35.24], [-4.63, -0.15, 35.25], [-10.25, -2.56, 35.25], [-3.87, -1.41, 33.31], [-10.96, -8.52, 33.17], [-1.45, -1.34, 33.22], [-7.09, -3.72, 33.25], [-10.24, -2.48, 31.16], [-4.65, -0.29, 31.3], [-7.8, -2.4, 31.3], [-7.05, -0.05, 31.03], [-7.18, -3.68, 29.37], [-7.96, -5.88, 29.93], [-11.12, -8.15, 29.02], [-4.04, -1.43, 29.24], [-10.37, -6.0, 49.42], [-4.87, -3.37, 48.73], [-8.07, -5.77, 48.74], [-3.98, -8.4, 49.41], [-7.05, -7.32, 47.19], [-10.99, -4.92, 47.28], [-4.63, -7.31, 47.3], [-3.86, -4.94, 47.18], [-3.86, -8.48, 45.23], [-7.81, -6.08, 45.2], [-4.62, -3.71, 45.2], [-10.24, -6.11, 45.22], [-3.84, -4.91, 43.22], [-4.61, -7.28, 43.22], [-10.97, -4.91, 43.23], [-7.04, -7.32, 43.22], [-10.22, -6.11, 41.23], [-4.62, -3.7, 41.22], [-7.8, -6.1, 41.23], [-3.86, -8.52, 41.23], [-7.04, -7.31, 39.23], [-10.99, -4.9, 39.23], [-4.62, -7.3, 39.24], [-3.87, -4.94, 39.24], [-3.86, -8.51, 37.24], [-7.81, -6.1, 37.24], [-4.62, -3.73, 37.24], [-10.24, -6.14, 37.24], [-3.87, -4.93, 35.24], [-4.64, -7.3, 35.24], [-11.0, -4.92, 35.25], [-7.06, -7.34, 35.25], [-10.24, -6.13, 33.27], [-4.66, -3.75, 33.22], [-7.82, -6.11, 33.28], [-3.84, -8.55, 33.31], [-6.97, -7.48, 31.37], [-11.02, -4.8, 31.37], [-4.54, -7.35, 31.34], [-3.89, -4.98, 31.19], [-3.91, -8.53, 29.36], [-1.64, -1.31, 29.13], [-4.8, -4.01, 29.09], [-10.25, -5.93, 29.39]], "largest_force_eV_per_A": 0.019}, "run_times": ["structure search with the learned potential PET-MAD and D3 (268 atoms): 351 s on 16 vCPUs (AMD EPYC).", "r²SCAN+rVV10 potentials and edges of a bulk crystal in our DFT code, 2 runs (2 to 4 atoms): 3 to 7 s each on 16 vCPUs (AMD EPYC, Intel Xeon).", "HSE06 band edges of a bulk crystal in our DFT code, 2 runs (2 to 4 atoms): 4 to 9 s each on 16 vCPUs (AMD EPYC).", "r²SCAN+rVV10 relaxation of a slab in our DFT code, 3 runs (88 to 268 atoms): 202 to 1,164 s each on 16 vCPUs (AMD EPYC, Intel Xeon).", "r²SCAN+rVV10 single point of a slab in our DFT code, 3 runs (88 to 268 atoms): 168 to 904 s each on 16 vCPUs (Intel Xeon)."]}